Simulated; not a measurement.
{"series": "Ions by the loss of PF3 from RuHₙ(PF3)2, in the gas", "what_changes": "the number of H ligands, n", "about": "These values are gathered from the members' own records, and the series may have further members that aren't given here. A pair of members is compared in the methods that have both. The methods disagree on it if two put it in opposite orders, each by more than any stated margin, and it's otherwise too close to tell if one is within that margin. Signs are counted likewise. A percentage is null where the mean size is within the margin. Agreement between methods doesn't show that they're right.", "quantities": [{"quantity": "the threshold at 0 K of dissociative attachment, with the electron on what is lost, in eV", "methods_and_checks": ["A threshold is the least energy that an electron has to bring for the parts at rest, with no barrier or resonance calculated, and a negative one means that the step gives out energy. Single points in PySCF, in a triple-zeta basis with diffuse functions (quadruple zeta for CCSD(T)), on ωB97X-D3(BJ) structures, with a shared spin–orbit shift and, unless the value is vertical, zero-point energy. A member may never have been made. Each ion has the lowest form that any start reached. Other isomers weren't searched for, and may lie lower. Thresholds of attachment aren't checked against measurements."], "members": [{"member": "e⁻ + Ru(PF3)2 → Ru(PF3) + PF3⁻", "note": "The methods disagree on the spin of Ru(PF3)2: the singlet is lower in r²SCAN-D4 and B2GP-PLYP-D3(BJ), by up to 0.31 eV. The relaxed Ru(PF3)2 is taken as the triplet in every method.", "ωB97M-V": 1.88, "PBE0-D3(BJ)": 1.93, "r²SCAN-D4": 2.04, "B2GP-PLYP-D3(BJ)": 2.09}, {"member": "e⁻ + RuH(PF3)2 → RuH(PF3) + PF3⁻", "ωB97M-V": 1.86, "PBE0-D3(BJ)": 1.92, "r²SCAN-D4": 2.02, "B2GP-PLYP-D3(BJ)": 2.14}, {"member": "e⁻ + RuH2(PF3)2 → RuH2(PF3) + PF3⁻", "ωB97M-V": 1.98, "PBE0-D3(BJ)": 1.96, "r²SCAN-D4": 1.93, "B2GP-PLYP-D3(BJ)": 2.11}], "agreement": {"margin": 0.05, "all methods": {"on_each_member's_sign": {"agree": 3, "disagree": 0}, "on_each_pair's_order": {"agree": 0, "disagree": 2, "too_close_to_tell": 1}}, "PBE0-D3(BJ) against ωB97M-V": {"on_each_member's_sign": {"agree": 3, "disagree": 0}, "on_each_pair's_order": {"agree": 0, "disagree": 0, "too_close_to_tell": 3}, "mean_difference": 0.03, "mean_absolute_difference_as_percent_of_the_mean_size": 2.3, "mean_absolute_difference_in_changes_between_members_as_percent_of_their_mean_size": 66.7}, "r²SCAN-D4 against ωB97M-V": {"on_each_member's_sign": {"agree": 3, "disagree": 0}, "on_each_pair's_order": {"agree": 0, "disagree": 2, "too_close_to_tell": 1}, "mean_difference": 0.09, "mean_absolute_difference_as_percent_of_the_mean_size": 6.5, "mean_absolute_difference_in_changes_between_members_as_percent_of_their_mean_size": 175.0}, "B2GP-PLYP-D3(BJ) against ωB97M-V": {"on_each_member's_sign": {"agree": 3, "disagree": 0}, "on_each_pair's_order": {"agree": 0, "disagree": 0, "too_close_to_tell": 3}, "mean_difference": 0.207, "mean_absolute_difference_as_percent_of_the_mean_size": 10.8, "mean_absolute_difference_in_changes_between_members_as_percent_of_their_mean_size": 125.0}}}]}